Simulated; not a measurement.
{"series": "Core-level shifts of Y in silicon", "what_changes": "its site, its partner and the charge", "about": "These values are gathered from the members' own records, and the series may have further members that aren't given here. A pair of members is compared in the methods that have both. The methods disagree on it if two put it in opposite orders, each by more than any stated margin, and it's otherwise too close to tell if one is within that margin. Signs are counted likewise. A percentage is null where the mean size is within the margin. Agreement between methods doesn't show that they're right.", "quantities": [{"quantity": "its Y 3d shift, against the line of Y_Si(-1) in the same crystal, in eV", "methods_and_checks": ["Each is a ΔSCF shift in VASP, with a whole core hole, on r²SCAN's structure in a cell of 216 sites, and is positive for a higher binding energy. A small v is a vacancy. This method missed its lab check: r²SCAN's shifts of hosts' atoms were a mean 56% off those measured for the same bonds at surfaces, at interfaces and in films, mostly too large at charged defects and too small at neutral ones, and its shifts of guests were 89% off. That of Si–H in silicon had the wrong sign, and no metal's line was checked. With one k-point, atoms that should be alike beside a deep defect in silicon can differ in their places and shifts, and the most shifted of them is the one given. "], "members": [{"member": "Y_Si(+1)", "note": "The Y has 8 Si at 2.69 to 3.34 Å. With the hole the far atoms feel only part of the charge that they do of a hole in the perfect crystal (68% in r²SCAN and 62% in PBEsol). So some charge may have fallen towards that hole, or another final state may lie close by, and this shift is less sure.", "r²SCAN": 0.51, "HSE06": 0.5, "PBEsol": 0.48}, {"member": "Y_i(+3)", "note": "The Y has 10 Si at 2.60 to 2.86 Å. With the hole the far atoms feel only part of the charge that they do of a hole in the perfect crystal (53% in r²SCAN). So some charge may have fallen towards that hole, or another final state may lie close by, and this shift is less sure.", "r²SCAN": 0.31, "HSE06": 0.49}], "agreement": {"margin": 0.1, "all methods": {"on_each_member's_sign": {"agree": 2, "disagree": 0}, "on_each_pair's_order": {"agree": 0, "disagree": 0, "too_close_to_tell": 1}}, "HSE06 against r²SCAN": {"on_each_member's_sign": {"agree": 2, "disagree": 0}, "on_each_pair's_order": {"agree": 0, "disagree": 0, "too_close_to_tell": 1}, "mean_difference": 0.085, "mean_absolute_difference_as_percent_of_the_mean_size": 23.2, "mean_absolute_difference_in_changes_between_members_as_percent_of_their_mean_size": 95.0}}}]}